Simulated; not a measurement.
{"material": "Pm-3m BaZrO₃(110) on Fd-3m Mg₂GeO₄(110)", "family": "junctions of semiconductors and insulators", "design": {"substrate": "Mg2GeO4", "film": "BaZrO3", "fit": 1}, "method": "One abrupt interface between two stoichiometric slabs in vacuum, at 0 K, with the film strained to the substrate. Indices are on the axes of each space group's standard setting. Each crystal was relaxed beforehand in r²SCAN+rVV10 in VASP. The learned potential PET-MAD ranked its faces and endings, and with D3 chose the arrangement, and but for magnetic metals and some other magnets set the film's thinning and inner displacements and each slab's far face, which DFT holds as they are. r²SCAN+rVV10 in our DFT code (PAW, 480 eV, dipole correction) relaxed up to 6 Å on each side of the interface, and the same atoms of each slab alone, for up to three pairs of endings. The values are those of the pair with the highest work of separation less the cost of its two cuts, which is the potential's less what the bare slabs gain in DFT. Band edges are those of the unstrained bulk crystals in HSE06, plus any spin–orbit shift from r²SCAN in VASP, lined up by the atoms' potentials in each slab's middle, and followed to the interface along any field there.", "check_against_measurements": {"summary": "The valence offsets were compared with published measurements on 103 pairs, whatever face was measured, and the conduction offsets on 40, many of them derived from measured gaps. They were 0.91 and 0.93 eV off (root mean square). Half of the valence offsets were within 0.38 eV, but 19 missed by over 1 eV, and the worst by 3.9 eV. Sorted afterwards, those with a face that is said to be made neutral by a partly filled plane, or with a warning of a field, did no better than predicting no change, and those with a gap of over 6 eV were about 1.2 eV off. The work and the dipole are unchecked. About a fifth of the library was added after this comparison: most of its magnets, ordered alloys and semimetals, every crystal of over 24 atoms, and those with Pr, Nd or a noble gas.", "properties": {"valence offset": {"bar": "missed, with a mean error in a change of 0.92 eV, against a bar of 0.35 and 1.76 for predicting no change", "least_change_taken_as_resolved": "0.95 eV"}, "conduction offset": {"bar": "missed, with a mean error in a change of 0.70 eV, against a bar of 0.35 and 1.42 for predicting no change", "least_change_taken_as_resolved": "0.95 eV"}}}, "known_limit": "Our DFT code often warns that a k-mesh, which is shifted off Γ, lacks the crystal's symmetry. For 107 bulk crystals with that warning, the HSE06 gaps were within 0.1 eV of VASP's. Its effect on the slabs is untested.", "warnings": ["Nothing tests how far the two crystals would react in time, or whether this interface could be grown. Other faces, endings or oxygen contents can give very different values."], "caution": "Some of these results are doubtful; see the notes after them.", "substrate": {"formula": "Mg2GeO4", "space_group": "Fd-3m", "lattice_lengths_A": [8.221, 8.221, 8.221], "face": "(110)", "cells_in_the_ending": 1, "outer_planes_before_relaxing": "MgO₂, Mg₂Ge₂O₄ at 1.5 Å, Mg₂O₄ at 2.9 Å (the cut goes through a plane of Mg₂O₄, and leaves it partly filled, with MgO₂)", "on_the_relaxed_bare_face": "each element's outermost atom lies at a depth of 0.0 Å for Mg, 0.0 Å for O and 1.4 Å for Ge", "hse06_gap_eV": 5.25, "r2scan_rvv10_gap_without_spin_orbit_coupling_eV": 4.12, "spin_orbit_coupling_included": true, "bare_ionisation_energy_eV": 8.78, "bare_electron_affinity_eV": 3.53}, "film": {"formula": "BaZrO3", "space_group": "Pm-3m", "lattice_lengths_A": [4.195, 4.195, 4.195], "face": "(110)", "cells_in_the_ending": 1, "outer_planes_before_relaxing": "O, BaZrO at 1.5 Å, O₂ at 3.0 Å (the cut goes through a plane of O₂, and leaves it partly filled, with O)", "on_the_relaxed_bare_face": "each element's outermost atom lies at a depth of 0.0 Å for O, 1.0 Å for Ba and 1.1 Å for Zr", "note": "The lattice lengths are the unstrained crystal's, and the bare levels the strained film's.", "hse06_gap_eV": 4.68, "r2scan_rvv10_gap_without_spin_orbit_coupling_eV": 3.74, "spin_orbit_coupling_included": true, "bare_ionisation_energy_eV": 7.19, "bare_electron_affinity_eV": 2.51}, "fit": "2 cells of BaZrO₃(110) on 1 of Mg₂GeO₄(110), with [1-10] along [1-10], in 47.8 Å² and 168 atoms; the film is strained by −2.0% and −2.0% in the plane and +1.4% along its normal", "values": {"valence_offset_eV": 0.37, "conduction_offset_eV": -0.2, "work_of_separation_J_per_m2": 3.28, "shortest_distance_across_A": 1.77, "interface_dipole_eV": -1.22, "alignment": "straddling (type I), with the lower conduction edge in BaZrO₃ and the higher valence edge in BaZrO₃"}, "standard_errors": {}, "definitions": {"valence_offset_eV": "The film's valence edge less the substrate's.", "conduction_offset_eV": "The film's conduction edge less the substrate's.", "work_of_separation_J_per_m2": "The energy to part the interface into two relaxed slabs, with the film still strained.", "shortest_distance_across_A": "The shortest distance between an atom of the substrate and one of the film.", "interface_dipole_eV": "How far joining raises the film's levels against the substrate's, from where a common vacuum level puts them."}, "search": ["the learned potential PET-MAD, with D3's dispersion, relaxed 32 placings of 2 pairs of endings, and has a work of separation of 3.32 J/m² for this one", "Mg₂GeO₄ ends, before relaxing and in one cell of its face, in MgO₂, Mg₂Ge₂O₄ at 1.5 Å, Mg₂O₄ at 2.9 Å (the cut goes through a plane of Mg₂O₄, and leaves it partly filled, with MgO₂)", "BaZrO₃ ends, before relaxing and in one cell of its face, in O, BaZrO at 1.5 Å, O₂ at 3.0 Å (the cut goes through a plane of O₂, and leaves it partly filled, with O)"], "other_endings": [], "bonding": "shortest distance across 1.77 Å (O–Ge, the film's atom first); contacts within 1.17 times their covalent radii and 0.7 Å of both atoms' shortest: O–Ge 2.1 per nm² at 1.77 Å, O–Mg 6.3 per nm² at 2.02–2.16 Å, Zr–O 4.2 per nm² at 2.05–2.14 Å, Ba–O 4.2 per nm² at 2.69–3.21 Å", "structure": {"cell_A": [[5.813, 0.0, 0.0], [0.0, 8.221, 0.0], [0.0, 0.0, 56.0]], "symbols": "O Mg O Mg Mg Ge Ge O O O O O O Mg Mg O O Mg Mg Ge Ge O O O O O O Mg Mg O O Mg Mg Ge Ge O O O O O O Mg Mg O O Mg Mg Ge Ge O O O O O O Mg Mg O O Mg Mg Ge Ge O O O O O O Mg Mg O O Mg Mg Ge Ge O O O O O O Mg Mg O O Mg Mg Ge Ge O O O O O Mg O O Ba Zr O O O Ba Zr O O O Ba Zr O O O Ba Zr O O O Ba Zr O O O Ba Zr O O O Ba Zr O O O Ba Zr O O O Ba Zr O O O Ba Zr O O O Ba Zr O O O Ba Zr O O O Ba Zr O O O Ba Zr O O", "substrate_atoms": 98, "positions_from_the_learned_potential_A": [[2.91, 1.04, 7.48], [2.9, 7.4, 7.5], [2.9, 5.51, 7.57], [1.59, 5.01, 8.88], [4.22, 5.01, 8.88], [0.0, 8.01, 9.35], [2.9, 2.06, 8.86], [4.33, 3.07, 8.96], [4.4, 7.19, 8.88], [1.48, 3.07, 8.96], [1.41, 7.19, 8.88], [2.91, 5.16, 10.44], [5.81, 5.19, 10.28], [5.81, 3.1, 10.26], [2.91, 7.17, 10.39], [2.91, 0.98, 10.39], [5.81, 1.07, 10.47], [4.32, 1.07, 11.86], [1.49, 1.07, 11.86], [2.91, 4.1, 11.84], [5.81, 6.11, 11.83], [1.42, 7.19, 11.8], [1.44, 3.1, 11.85], [4.39, 7.2, 11.8], [4.37, 3.1, 11.85], [0.0, 1.03, 13.29], [2.91, 1.03, 13.29], [2.91, 7.19, 13.3], [5.81, 3.08, 13.3], [5.81, 5.14, 13.3], [2.91, 5.14, 13.3], [1.45, 5.14, 14.75], [4.36, 5.14, 14.75], [0.0, 0.0, 14.75], [2.91, 2.06, 14.75], [4.36, 3.08, 14.75], [4.36, 7.19, 14.75], [1.45, 3.08, 14.75], [1.46, 7.19, 14.75], [2.91, 5.14, 16.2], [5.81, 5.14, 16.2], [5.81, 3.08, 16.2], [2.91, 7.19, 16.2], [2.91, 1.03, 16.21], [5.81, 1.03, 16.21], [4.36, 1.03, 17.66], [1.45, 1.03, 17.66], [2.91, 4.11, 17.66], [0.0, 6.17, 17.66], [1.46, 7.2, 17.66], [1.45, 3.08, 17.66], [4.36, 7.2, 17.66], [4.36, 3.08, 17.66], [5.81, 1.03, 19.11], [2.91, 1.03, 19.11], [2.91, 7.19, 19.11], [0.0, 3.08, 19.11], [0.0, 5.14, 19.11], [2.91, 5.14, 19.11], [1.45, 5.14, 20.56], [4.36, 5.14, 20.56], [0.0, 0.0, 20.56], [2.91, 2.06, 20.56], [4.36, 3.08, 20.56], [4.36, 7.19, 20.56], [1.45, 3.08, 20.56], [1.46, 7.19, 20.56], [2.91, 5.14, 22.01], [0.0, 5.14, 22.01], [0.0, 3.08, 22.02], [2.91, 7.19, 22.02], [2.91, 1.03, 22.02], [0.0, 1.03, 22.02], [4.37, 1.04, 23.47], [1.45, 1.04, 23.46], [2.91, 4.11, 23.47], [5.81, 6.15, 23.47], [1.44, 7.19, 23.47], [1.46, 3.08, 23.49], [4.37, 7.19, 23.44], [4.36, 3.09, 23.48], [0.03, 1.05, 24.94], [2.91, 0.99, 24.91], [2.9, 7.14, 24.85], [0.03, 3.08, 25.02], [0.01, 5.15, 24.93], [2.88, 5.13, 24.92], [1.38, 5.16, 26.47], [4.35, 5.08, 26.36], [0.02, 0.03, 26.37], [2.93, 2.13, 26.28], [4.35, 3.09, 26.35], [4.44, 7.18, 26.22], [1.49, 3.11, 26.44], [1.48, 7.24, 26.43], [2.86, 5.38, 27.8], [3.11, 7.39, 27.56], [2.86, 1.14, 27.79], [0.14, 1.07, 48.52], [1.28, 7.23, 47.48], [4.35, 1.07, 47.47], [3.93, 7.23, 47.66], [2.59, 1.07, 46.04], [5.42, 1.06, 45.81], [4.13, 7.23, 44.41], [1.25, 1.07, 44.46], [1.19, 7.23, 44.47], [5.58, 1.06, 42.95], [2.67, 1.06, 42.95], [1.22, 7.23, 41.44], [4.12, 1.06, 41.44], [4.12, 7.23, 41.44], [2.67, 1.06, 39.94], [5.58, 1.06, 39.94], [4.12, 7.23, 38.43], [1.22, 1.06, 38.43], [1.22, 7.23, 38.43], [5.58, 1.06, 36.93], [2.67, 1.06, 36.93], [1.22, 7.23, 35.42], [4.12, 1.06, 35.42], [4.12, 7.23, 35.42], [2.67, 1.06, 33.92], [5.58, 1.06, 33.92], [4.11, 7.22, 32.46], [1.23, 1.08, 32.43], [1.27, 7.23, 32.43], [5.58, 0.96, 30.92], [2.66, 1.12, 30.88], [1.08, 7.14, 29.63], [4.16, 1.12, 29.48], [3.9, 7.27, 29.41], [5.7, 0.78, 27.97], [0.14, 5.18, 48.52], [1.28, 3.12, 47.48], [4.35, 5.18, 47.47], [3.93, 3.12, 47.66], [2.59, 5.18, 46.04], [5.42, 5.17, 45.81], [4.13, 3.12, 44.41], [1.25, 5.18, 44.46], [1.19, 3.12, 44.47], [5.58, 5.17, 42.95], [2.67, 5.17, 42.95], [1.22, 3.12, 41.44], [4.12, 5.17, 41.44], [4.12, 3.12, 41.44], [2.67, 5.17, 39.94], [5.58, 5.17, 39.94], [4.12, 3.12, 38.43], [1.22, 5.17, 38.43], [1.22, 3.12, 38.43], [5.58, 5.17, 36.93], [2.67, 5.17, 36.93], [1.22, 3.12, 35.42], [4.12, 5.17, 35.42], [4.12, 3.12, 35.42], [2.67, 5.17, 33.92], [5.58, 5.17, 33.92], [4.13, 3.15, 32.42], [1.22, 5.15, 32.41], [1.15, 3.12, 32.45], [5.51, 5.32, 30.98], [2.61, 5.11, 30.86], [1.19, 3.09, 29.12], [4.16, 5.14, 29.38], [4.22, 3.13, 29.58], [5.69, 5.18, 28.0]], "relaxed_positions_A": [[2.91, 1.04, 7.48], [2.9, 7.4, 7.5], [2.9, 5.51, 7.57], [1.59, 5.01, 8.88], [4.22, 5.01, 8.88], [0.0, 8.01, 9.35], [2.9, 2.06, 8.86], [4.33, 3.07, 8.96], [4.4, 7.19, 8.88], [1.48, 3.07, 8.96], [1.41, 7.19, 8.88], [2.91, 5.16, 10.44], [5.81, 5.19, 10.28], [5.81, 3.1, 10.26], [2.91, 7.17, 10.39], [2.91, 0.98, 10.39], [5.81, 1.07, 10.47], [4.32, 1.07, 11.86], [1.49, 1.07, 11.86], [2.91, 4.1, 11.84], [5.81, 6.11, 11.83], [1.42, 7.19, 11.8], [1.44, 3.1, 11.85], [4.39, 7.2, 11.8], [4.37, 3.1, 11.85], [0.0, 1.03, 13.29], [2.91, 1.03, 13.29], [2.91, 7.19, 13.3], [5.81, 3.08, 13.3], [5.81, 5.14, 13.3], [2.91, 5.14, 13.3], [1.45, 5.14, 14.75], [4.36, 5.14, 14.75], [0.0, 0.0, 14.75], [2.91, 2.06, 14.75], [4.36, 3.08, 14.75], [4.36, 7.19, 14.75], [1.45, 3.08, 14.75], [1.46, 7.19, 14.75], [2.91, 5.14, 16.2], [5.81, 5.14, 16.2], [5.81, 3.08, 16.2], [2.91, 7.19, 16.2], [2.91, 1.03, 16.21], [5.81, 1.03, 16.21], [4.36, 1.03, 17.66], [1.45, 1.03, 17.66], [2.91, 4.11, 17.66], [0.0, 6.17, 17.66], [1.46, 7.2, 17.66], [1.45, 3.08, 17.66], [4.36, 7.2, 17.66], [4.36, 3.08, 17.66], [5.81, 1.03, 19.11], [2.91, 1.03, 19.11], [2.91, 7.19, 19.11], [0.0, 3.08, 19.11], [0.0, 5.14, 19.11], [2.91, 5.14, 19.11], [1.45, 5.14, 20.56], [4.36, 5.14, 20.56], [0.0, 0.0, 20.56], [2.91, 2.06, 20.56], [4.36, 3.08, 20.56], [4.36, 7.19, 20.56], [1.45, 3.08, 20.56], [1.46, 7.19, 20.56], [2.91, 5.14, 22.01], [0.0, 5.14, 22.01], [0.0, 3.08, 22.02], [2.91, 7.19, 22.02], [2.91, 1.03, 22.02], [0.0, 1.03, 22.02], [4.37, 1.04, 23.47], [1.46, 1.04, 23.46], [2.91, 4.11, 23.47], [5.81, 6.15, 23.47], [1.44, 7.19, 23.47], [1.45, 3.08, 23.49], [4.37, 7.19, 23.44], [4.36, 3.09, 23.48], [0.03, 1.06, 24.94], [2.91, 0.99, 24.91], [2.9, 7.14, 24.86], [0.02, 3.09, 25.02], [0.01, 5.15, 24.94], [2.88, 5.13, 24.92], [1.39, 5.16, 26.47], [4.35, 5.07, 26.37], [0.02, 0.03, 26.37], [2.92, 2.12, 26.28], [4.35, 3.09, 26.37], [4.44, 7.18, 26.24], [1.48, 3.11, 26.45], [1.48, 7.24, 26.44], [2.85, 5.37, 27.82], [3.11, 7.39, 27.57], [2.85, 1.14, 27.8], [0.13, 1.07, 48.54], [1.27, 7.23, 47.49], [4.34, 1.07, 47.48], [3.92, 7.23, 47.68], [2.58, 1.07, 46.06], [5.41, 1.06, 45.83], [4.12, 7.23, 44.43], [1.25, 1.07, 44.48], [1.18, 7.23, 44.48], [5.57, 1.07, 42.96], [2.66, 1.07, 42.96], [1.21, 7.23, 41.46], [4.12, 1.07, 41.46], [4.12, 7.23, 41.46], [2.66, 1.07, 39.95], [5.57, 1.07, 39.95], [4.12, 7.23, 38.45], [1.21, 1.07, 38.45], [1.21, 7.23, 38.45], [5.57, 1.07, 36.94], [2.66, 1.07, 36.94], [1.21, 7.23, 35.44], [4.12, 1.07, 35.44], [4.12, 7.23, 35.44], [2.66, 1.07, 33.94], [5.57, 1.07, 33.94], [4.1, 7.22, 32.46], [1.22, 1.08, 32.44], [1.27, 7.23, 32.45], [5.58, 0.96, 30.93], [2.65, 1.11, 30.9], [1.08, 7.14, 29.63], [4.16, 1.12, 29.49], [3.89, 7.27, 29.43], [5.7, 0.77, 27.98], [0.13, 5.18, 48.54], [1.27, 3.12, 47.49], [4.34, 5.18, 47.48], [3.92, 3.12, 47.68], [2.58, 5.18, 46.06], [5.41, 5.17, 45.83], [4.12, 3.12, 44.43], [1.25, 5.18, 44.48], [1.18, 3.12, 44.48], [5.57, 5.18, 42.96], [2.66, 5.18, 42.96], [1.21, 3.12, 41.46], [4.12, 5.18, 41.46], [4.12, 3.12, 41.46], [2.66, 5.18, 39.95], [5.57, 5.18, 39.95], [4.12, 3.12, 38.45], [1.21, 5.18, 38.45], [1.21, 3.12, 38.45], [5.57, 5.18, 36.94], [2.66, 5.18, 36.94], [1.21, 3.12, 35.44], [4.12, 5.18, 35.44], [4.12, 3.12, 35.44], [2.66, 5.18, 33.94], [5.57, 5.18, 33.94], [4.11, 3.15, 32.44], [1.21, 5.15, 32.42], [1.14, 3.12, 32.47], [5.5, 5.33, 31.0], [2.6, 5.11, 30.88], [1.19, 3.08, 29.12], [4.15, 5.14, 29.39], [4.22, 3.12, 29.61], [5.69, 5.17, 28.01]], "largest_force_eV_per_A": 0.008}, "notes_on_the_results": {"warnings": ["Mg₂GeO₄'s bare levels, and so the dipole, are those of its partly filled plane, and may be far from a real surface's. So may the line-up, where the crystals hardly bond.", "In the slab of BaZrO₃, the elements' potentials have shifted from the bulk's by amounts that differ by 0.26 eV, and their mean places its edges.", "BaZrO₃'s bare levels, and so the dipole, are those of its partly filled plane, and may be far from a real surface's. So may the line-up, where the crystals hardly bond."]}, "run_times": ["structure search with the learned potential PET-MAD and D3 (168 atoms): 379 s on 16 vCPUs (Intel Xeon).", "r²SCAN+rVV10 potentials and edges of a bulk crystal in our DFT code, 2 runs (5 to 14 atoms): 4 to 5 s each on 16 vCPUs (AMD EPYC).", "HSE06 band edges of a bulk crystal in our DFT code, 2 runs (5 to 14 atoms): 5 to 12 s each on 16 vCPUs (AMD EPYC).", "r²SCAN+rVV10 relaxation of a slab in our DFT code, 3 runs (70 to 168 atoms): 70 to 741 s each on 16 vCPUs (AMD EPYC, Intel Xeon).", "r²SCAN+rVV10 single point of a slab in our DFT code, 3 runs (70 to 168 atoms): 70 to 343 s each on 16 vCPUs (Intel Xeon)."]}